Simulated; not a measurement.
{"reaction": "MoBr4 + H2 → MoH2Br4", "what": "Oxidative addition in the gas: the metal inserts into the H–H bond of H2.", "about": "One reaction of two uncharged molecules in the gas. The first is a precursor for atomic layer or chemical vapour deposition, a fragment of one or the product of its earlier exchanges, and the other a co-reactant, etchant, by-product or radical that it may meet. Such reactions run where doses overlap, and are only analogues of those on a surface. The reaction was listed by rule, so the same pair may react faster in another way, and its molecules may never have been made. Each is taken as a monomer, though some, such as BH3 and many of Al's, dimerise. Formulas show which atoms are joined, and no multiple bonds.", "method": {"program": "PySCF 2.15.1, in Gaussian basis sets with density fitting. Elements beyond Kr have scalar-relativistic core potentials, and lighter ones no relativity.", "search": "The learned potential OrbMol-v2 searched each molecule's shapes, conformers and spins. It sought the path from random guesses with the bonds half made, and by drawing the free molecules together, and followed each saddle down on both sides. Isomers of one complex are taken to interconvert freely.", "structures": "The lowest few forms of each molecule and the lowest path's saddles were relaxed in ωB97X-D3(BJ), in def2-TZVP with def2-SVP on C and H. So were that path's intermediates, and the reactants' complex and the deepest one where the potential binds them by over 34 kJ/mol, in one whole spin. That functional also gave the harmonic vibrations (by finite differences), the dipoles, the Mayer bond orders and the Hirshfeld charges, whose free atoms are spherical, spin-restricted Hartree–Fock ones.", "energies": "Single points on those structures in def2-TZVPD, with no counterpoise correction. ωB97M-V is the main method, and each molecule has the spin that is lowest in it. Open shells are unrestricted, and so is a singlet saddle, pair's complex or molecule with a partly filled d shell, where ωB97X-D3(BJ) finds that lower. Those states were tested for stability only in that functional, from which the others start. The d⁰ molecules of Cr, Ru and Os were tested too, unless a doubt says otherwise, but are taken as open shells only where all four functionals prefer that by 8 kJ/mol or more, since exact exchange favours it. Other singlet molecules are restricted and untested. r²SCAN has no exact exchange, and usually puts barriers too low. Spin–orbit coupling is left out, but for the levels of free O, OH and halogen atoms, which are from separate first-order PBE0 runs in our DFT code.", "CCSD(T)": "On restricted Hartree–Fock orbitals with a frozen core, in def2-TZVPP, plus MP2's change on going to def2-QZVPP. It isn't extrapolated to a complete basis. Transition metals' outer s and p shells, and the d shells of Ga to Br and In to I, are correlated in these valence bases with no counterpoise correction, which overbinds their saddles and complexes (by up to 26 kJ/mol, or 39%, in a few tests in MP2).", "thermal_terms": "Ideal gases at 1 bar, of rigid rotors with unscaled harmonic vibrations, each in one conformer. The entropy of modes under about 100 cm⁻¹ is damped by Grimme's formula. All the methods share these terms.", "rates": "Transition-state theory from the free reactants over each saddle, with Eckart's tunnelling. That is in series with their meeting, as hard spheres 5 Å across, and with the products' parting, by detailed balance with such a meeting (or for a single product, with its falling apart at kT/h). They're forward rates, in the limit of high pressure, with any complex in a steady state. An error of 10 kJ/mol changes one eightfold at 300 °C. The shared entropies' error can be tenfold too, and isn't in the spread."}, "known_errors": ["Against measurements on small molecules, ωB97M-V missed three of our five marks. Its reaction enthalpies are off by 7 kJ/mol on average (8%) in 27 cases with no transition metal, which passed, and by 20 (24%) in 14 with one, which missed. Its 16 rates of abstraction are off threefold on average, which passed. Its 12 other rates are off twentyfold, and their changes between like cases by 106%, which missed. The worst are its only two of transition metals: Ti(NMe2)4 with NH3 is ten million times too slow, for no known reason, and Fe(CO)4 with H2, which changes spin, 20,000 times too fast. Its 20 activation energies are off by 7 kJ/mol (42%), which missed. In that order CCSD(T), which lacks that Ti case, is off by 6%, 16%, elevenfold, eightfold and 21%. Four more cases have no calculated rate. Nearly all the rates are of silanes and germanes, and none is of Mo, W, Ru, Rh or Ir, nor of an exchange between centres, a silylation, an addition to an oxo or a transfer of O.", "In 47 random cases with a rate, most of them small, a separate search from other random starts gave one over ten times higher in 1 (2%), by 300,000 times, and over ten times lower in 2.", "DFT refines only the potential's lowest saddle for a stage, unless that fails. "], "molecules": {"MoBr4": {"spin": "triplet", "other_spins_over_it_kJ_mol": {"singlet, as one determinant that mixes spins (⟨S²⟩ is 1.00 in ωB97M-V), so the pure spin's gap can be twice this": {"ωB97M-V": 33.7, "PW6B95-D3(BJ)": 31.6, "PBE0-D3(BJ)": 34.6, "r²SCAN-D4": 41.5}}, "charges_e": ["Mo +0.49"], "dipole_D": 0.0, "symmetry_number": 12}, "H2": {"spin": "singlet", "reacting_bonds": ["H–H 0.76 Å, order 1.00"], "dipole_D": 0.0, "symmetry_number": 2}, "MoH2Br4": {"spin": "singlet", "reacting_bonds": ["Mo–H 1.62 Å, order 0.87"], "charges_e": ["Mo +0.53"], "dipole_D": 0.3, "symmetry_number": 2}}, "the_parted_bond_in_the_product": "H–H 1.55 Å, order 0.03", "reaction_enthalpy_at_298_K_kJ_mol": {"ωB97M-V": 157.2, "PW6B95-D3(BJ)": 142.2, "PBE0-D3(BJ)": 135.3, "r²SCAN-D4": 124.4, "CCSD(T)": 126.4, "range": "32.8 kJ/mol, 24% of their mean size", "signs": "agree"}, "of_which_zero_point_kJ_mol": 17.5, "reaction_entropy_at_298_K_J_mol_K": -119.2, "ωB97M-V_reaction_free_energy_at_1_bar_kJ_mol": {"100 °C": 201.5, "200 °C": 213.3, "300 °C": 225.1, "400 °C": 236.9}, "paths": [{"whole_spin": "singlet", "tries": 192, "path": "The lowest found. A lower one may exist.", "stages": [{"saddle_between": "an intermediate with both the old and the new bonds and the product, by descents in DFT", "imaginary_mode_cm-1": "150i", "enthalpy_over_the_free_reactants_at_298_K_kJ_mol": {"ωB97M-V": 187.0, "PW6B95-D3(BJ)": 172.8, "PBE0-D3(BJ)": 164.6, "r²SCAN-D4": 154.6, "CCSD(T)": 160.0, "range": "32.4 kJ/mol, 19% of their mean size", "signs": "agree"}, "of_which_zero_point_kJ_mol": 16.1, "entropy_at_298_K_J_mol_K": -125.2, "parting": ["H–H 2.55 Å, order 0.00"], "forming": ["Mo–H 1.63 Å, order 0.88", "Mo–H 1.63 Å, order 0.88"], "charge_on_the_first_reactants_atoms_e": 0.06, "structure_Å": "Mo 0.00 0.00 0.00; Br -0.74 -1.43 1.82; Br -1.09 1.76 -1.28; Br 2.02 1.30 -0.38; Br 0.19 -1.74 -1.55; H -1.44 0.46 0.60; H 0.98 0.11 1.30"}]}, {"whole_spin": "triplet", "tries": 240, "path": "None was found, which doesn't show that the reaction is slow."}], "rates": {"whole_spin": "singlet", "caution": "Some of these results are doubtful; see the notes after them.", "°C": [100, 200, 300, 400], "log10_rate_constant_cm3_per_molecule_and_s": {"ωB97M-V": [-39.0, -33.3, -29.5, -26.9], "PW6B95-D3(BJ)": [-37.1, -31.7, -28.2, -25.8], "PBE0-D3(BJ)": [-35.9, -30.8, -27.5, -25.1], "r²SCAN-D4": [-34.5, -29.7, -26.6, -24.3], "CCSD(T)": [-35.3, -30.3, -27.1, -24.8], "range": [4.5, 3.6, 2.9, 2.6]}, "ωB97M-V_log10_chance_per_collision": [-30.2, -24.5, -20.8, -18.2], "ωB97M-V_limited_at_300_°C_by": "a saddle", "ωB97M-V_tunnelling_factor_at_the_highest_saddle": [1.0, 1.0, 1.0, 1.0], "notes_on_the_results": {"caution": ["The triplet path has no rate, and may lie lower, so the real rate may be far higher than the one given."]}}, "doubts": ["A single product has to lose its energy in collisions, so at a reactor's low pressure the rate can be far lower, or the product may fall apart in another way.", "Some of these results are doubtful; see the notes after them."], "notes_on_the_results": {"doubts": ["In ωB97X-D3(BJ) MoH2Br4 has a singlet form at least 61 kJ/mol lower, in which a new H–H bond has formed, so it may not last.", "In DFT the singlet path stops at an intermediate, and the rest of the way wasn't followed, so a higher saddle may have been missed.", "The rate is the singlet path's, which the reactants in their lowest spins can reach only by a change of spin. That crossing wasn't calculated, and can make it far slower.", "The triplet path has no rate, and may lie lower, so the real rate may be far higher than the one given."]}, "run_times": ["search over shapes, conformers and spins, with the learned potential OrbMol-v2, 3 runs (2 to 7 atoms): 12 to 18 s each on 4 vCPUs (AMD EPYC, Intel Xeon).", "ωB97X-D3(BJ) relaxations and vibrations, and single points in four functionals, in PySCF (5 atoms): 6,673 s on 16 vCPUs (Intel Xeon).", "ωB97X-D3(BJ) relaxations and vibrations, and single points in four functionals, in PySCF (2 atoms): 8 s on 4 vCPUs (AMD EPYC).", "ωB97X-D3(BJ) relaxations and vibrations, and single points in four functionals, in PySCF, 3 runs (7 atoms): 704 to 2,119 s each on 8 vCPUs (AMD EPYC).", "search for a reaction's path, with the learned potential OrbMol-v2, 4 runs (7 atoms): 107 to 220 s each on 16 vCPUs (AMD EPYC).", "ωB97X-D3(BJ) saddle search and vibrations, and single points in four functionals, in PySCF (7 atoms): 3,260 s on 8 vCPUs (AMD EPYC).", "CCSD(T) in a triple-zeta basis, and MP2 in that and a quadruple-zeta one, in PySCF, 2 runs (7 atoms): 1,543 to 1,742 s each on 16 vCPUs (AMD EPYC).", "CCSD(T) in a triple-zeta basis, and MP2 in that and a quadruple-zeta one, in PySCF (5 atoms): 3,244 s on 32 vCPUs (Intel Xeon).", "CCSD(T) in a triple-zeta basis, and MP2 in that and a quadruple-zeta one, in PySCF (2 atoms): 4 s on 4 vCPUs (AMD EPYC).", "search for forms with the ligands in other places, with the learned potential OrbMol-v2 (7 atoms): 43 s on 4 vCPUs (AMD EPYC)."]}